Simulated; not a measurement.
{"material": "P6₃mc CdS(10-10) on I4/mmm Nd₂O₂Te(101)", "family": "junctions of semiconductors and insulators", "design": {"substrate": "Nd2O2Te", "film": "CdS", "fit": 1}, "method": "One abrupt interface between two stoichiometric slabs in vacuum, at 0 K, with the film strained to the substrate. Indices are on the axes of each space group's standard setting. Each crystal was relaxed beforehand in r²SCAN+rVV10 in VASP. The learned potential PET-MAD ranked its faces and endings, and with D3 chose the arrangement, and but for magnetic metals and some other magnets set the film's thinning and inner displacements and each slab's far face, which DFT holds as they are. r²SCAN+rVV10 in our DFT code (PAW, 480 eV, dipole correction) relaxed up to 6 Å on each side of the interface, and the same atoms of each slab alone, for up to three pairs of endings. The values are those of the pair with the highest work of separation less the cost of its two cuts, which is the potential's less what the bare slabs gain in DFT. Band edges are those of the unstrained bulk crystals in HSE06, plus any spin–orbit shift from r²SCAN in VASP, lined up by the atoms' potentials in each slab's middle, and followed to the interface along any field there.", "check_against_measurements": {"summary": "The valence offsets were compared with published measurements on 103 pairs, whatever face was measured, and the conduction offsets on 40, many of them derived from measured gaps. They were 0.91 and 0.93 eV off (root mean square). Half of the valence offsets were within 0.38 eV, but 19 missed by over 1 eV, and the worst by 3.9 eV. Sorted afterwards, those with a face that is said to be made neutral by a partly filled plane, or with a warning of a field, did no better than predicting no change, and those with a gap of over 6 eV were about 1.2 eV off. The work and the dipole are unchecked. About a fifth of the library was added after this comparison: most of its magnets, ordered alloys and semimetals, every crystal of over 24 atoms, and those with Pr, Nd or a noble gas.", "properties": {"valence offset": {"bar": "missed, with a mean error in a change of 0.92 eV, against a bar of 0.35 and 1.76 for predicting no change", "least_change_taken_as_resolved": "0.95 eV"}, "conduction offset": {"bar": "missed, with a mean error in a change of 0.70 eV, against a bar of 0.35 and 1.42 for predicting no change", "least_change_taken_as_resolved": "0.95 eV"}}}, "warnings": ["The 4f electrons of Nd are held in the core, as for a trivalent atom, by pslibrary's PAW files with an added f projector that was set by agreement with VASP.", "In real Nd₂O₂Te, 4f levels can lie inside this gap, which may then be narrower, and neither code has them.", "Nothing tests how far the two crystals would react in time, or whether this interface could be grown. Other faces, endings or oxygen contents can give very different values."], "substrate": {"formula": "Nd2O2Te", "space_group": "I4/mmm", "lattice_lengths_A": [4.046, 4.046, 12.863], "face": "(101)", "cells_in_the_ending": 1, "outer_planes_before_relaxing": "Nd, O at 0.3 Å, Te at 1.3 Å, O at 2.3 Å", "on_the_relaxed_bare_face": "each element's outermost atom lies at a depth of 0.0 Å for Nd, 0.0 Å for O and 1.1 Å for Te", "hse06_gap_eV": 2.17, "r2scan_rvv10_gap_without_spin_orbit_coupling_eV": 1.97, "spin_orbit_coupling_included": true, "bare_ionisation_energy_eV": 3.17, "bare_electron_affinity_eV": 1.0}, "film": {"formula": "CdS", "space_group": "P6_3mc", "lattice_lengths_A": [4.149, 4.149, 6.761], "face": "(10-10)", "cells_in_the_ending": 1, "outer_planes_before_relaxing": "CdS, CdS at 1.2 Å", "on_the_relaxed_bare_face": "each element's outermost atom lies at a depth of 0.0 Å for S and 0.8 Å for Cd", "note": "The lattice lengths are the unstrained crystal's, and the bare levels the strained film's.", "hse06_gap_eV": 2.19, "r2scan_rvv10_gap_without_spin_orbit_coupling_eV": 1.59, "spin_orbit_coupling_included": true, "bare_ionisation_energy_eV": 6.75, "bare_electron_affinity_eV": 4.56}, "fit": "2 cells of CdS(10-10) on 2 of Nd₂O₂Te(101), with [1-210] along [010], in 54.5 Å² and 98 atoms; the film is strained by −0.3% and −2.5% in the plane and +1.9% along its normal", "values": {"valence_offset_eV": -1.62, "conduction_offset_eV": -1.6, "work_of_separation_J_per_m2": 1.03, "shortest_distance_across_A": 2.22, "interface_dipole_eV": 1.96, "alignment": "staggered (type II), with the lower conduction edge in CdS and the higher valence edge in Nd₂O₂Te"}, "standard_errors": {}, "definitions": {"valence_offset_eV": "The film's valence edge less the substrate's.", "conduction_offset_eV": "The film's conduction edge less the substrate's.", "work_of_separation_J_per_m2": "The energy to part the interface into two relaxed slabs, with the film still strained.", "shortest_distance_across_A": "The shortest distance between an atom of the substrate and one of the film.", "interface_dipole_eV": "How far joining raises the film's levels against the substrate's, from where a common vacuum level puts them."}, "search": ["the learned potential PET-MAD, with D3's dispersion, relaxed 32 placings, and has a work of separation of 0.91 J/m² for this one", "Nd₂O₂Te ends, before relaxing and in one cell of its face, in Nd, O at 0.3 Å, Te at 1.3 Å, O at 2.3 Å", "CdS ends, before relaxing and in one cell of its face, in CdS, CdS at 1.2 Å", "the potential has no spin, and was given La in place of Nd"], "other_endings": [], "bonding": "shortest distance across 2.22 Å (Cd–O, the film's atom first); contacts within 1.17 times their covalent radii and 0.7 Å of both atoms' shortest: Cd–O 3.7 per nm² at 2.22 Å, S–Nd 7.3 per nm² at 2.93–3.37 Å", "structure": {"cell_A": [[4.046, 0.0, 0.0], [0.0, 13.484, 0.0], [0.0, 0.0, 53.76]], "symbols": "Nd O Te O Nd Nd O Te O Nd Nd O Te O Nd Nd O Te O Nd Nd O Te O Nd Nd O Te O Nd Nd O Te O Nd Nd O Te O Nd Nd O Te O Nd Nd O Te O Nd Cd S Cd S Cd S Cd S Cd S Cd S Cd S Cd S Cd S Cd S Cd S Cd S Cd S Cd S Cd S Cd S Cd S Cd S Cd S Cd S Cd S Cd S Cd S Cd S", "substrate_atoms": 50, "positions_from_the_learned_potential_A": [[0.0, 0.42, 7.06], [2.02, 1.44, 7.2], [0.0, 4.73, 8.14], [0.0, 1.11, 9.19], [2.02, 2.29, 9.46], [2.02, 6.12, 10.83], [2.02, 0.57, 11.14], [0.0, 3.64, 12.15], [2.02, 6.71, 13.12], [2.02, 1.08, 13.47], [2.02, 4.99, 14.7], [0.0, 6.1, 15.05], [0.0, 2.43, 16.01], [2.02, 5.5, 16.98], [4.05, 6.61, 17.33], [2.02, 3.78, 18.56], [0.0, 4.89, 18.91], [0.0, 1.21, 19.87], [2.07, 4.26, 20.91], [0.03, 5.45, 21.23], [2.13, 2.58, 22.6], [0.1, 3.75, 22.91], [0.05, 0.09, 23.72], [2.23, 3.29, 25.01], [0.19, 4.52, 25.11], [2.02, 7.16, 7.06], [0.0, 8.18, 7.2], [2.02, 11.47, 8.14], [2.02, 7.85, 9.19], [0.0, 9.04, 9.46], [4.05, 12.86, 10.83], [0.0, 7.31, 11.14], [2.02, 10.38, 12.15], [0.0, 13.45, 13.12], [4.05, 7.82, 13.47], [0.0, 11.73, 14.7], [2.02, 12.84, 15.05], [2.02, 9.17, 16.01], [0.0, 12.24, 16.98], [2.02, 13.35, 17.33], [0.0, 10.52, 18.56], [2.02, 11.63, 18.91], [2.02, 7.96, 19.87], [4.01, 11.0, 20.91], [1.99, 12.2, 21.23], [3.95, 9.33, 22.6], [1.93, 10.49, 22.91], [1.98, 6.83, 23.72], [3.85, 10.04, 25.01], [1.84, 11.25, 25.11], [3.04, 11.93, 45.9], [3.05, 2.92, 46.7], [1.02, 2.27, 45.38], [1.02, 13.18, 45.2], [1.02, 12.36, 42.78], [1.02, 3.09, 42.91], [3.04, 2.32, 41.6], [3.04, 13.26, 41.6], [3.04, 12.44, 39.21], [3.04, 3.15, 39.21], [1.02, 2.32, 37.94], [1.02, 13.26, 37.94], [1.02, 12.44, 35.55], [1.02, 3.15, 35.55], [3.04, 2.32, 34.28], [3.04, 13.26, 34.28], [3.04, 12.44, 31.89], [3.04, 3.15, 31.89], [1.02, 2.39, 30.56], [1.02, 13.33, 30.72], [0.98, 12.33, 28.48], [0.61, 3.06, 28.09], [2.52, 1.98, 26.8], [3.0, 13.06, 27.14], [3.04, 5.18, 45.9], [3.05, 9.67, 46.7], [1.02, 9.01, 45.38], [1.02, 6.44, 45.2], [1.02, 5.62, 42.78], [1.02, 9.83, 42.91], [3.04, 9.07, 41.6], [3.04, 6.52, 41.6], [3.04, 5.69, 39.21], [3.04, 9.89, 39.21], [1.02, 9.07, 37.94], [1.02, 6.52, 37.94], [1.02, 5.69, 35.55], [1.02, 9.89, 35.55], [3.04, 9.07, 34.28], [3.04, 6.52, 34.28], [3.04, 5.69, 31.89], [3.04, 9.89, 31.89], [1.02, 9.13, 30.56], [1.02, 6.59, 30.72], [1.04, 5.59, 28.48], [1.42, 9.8, 28.09], [3.56, 8.72, 26.8], [3.07, 6.32, 27.14]], "relaxed_positions_A": [[0.0, 0.42, 7.06], [2.02, 1.44, 7.2], [0.0, 4.73, 8.14], [0.0, 1.11, 9.19], [2.02, 2.29, 9.46], [2.02, 6.12, 10.83], [2.02, 0.57, 11.14], [0.0, 3.64, 12.15], [2.02, 6.71, 13.12], [2.02, 1.08, 13.47], [2.02, 4.99, 14.7], [0.0, 6.1, 15.05], [0.0, 2.43, 16.01], [2.02, 5.5, 16.98], [4.05, 6.61, 17.33], [2.02, 3.78, 18.56], [0.0, 4.89, 18.91], [0.0, 1.21, 19.87], [2.06, 4.25, 20.87], [0.04, 5.43, 21.17], [2.12, 2.62, 22.54], [0.09, 3.75, 22.85], [0.07, 0.1, 23.63], [2.2, 3.33, 24.93], [0.18, 4.52, 24.98], [2.02, 7.16, 7.06], [0.0, 8.18, 7.2], [2.02, 11.47, 8.14], [2.02, 7.85, 9.19], [0.0, 9.04, 9.46], [4.05, 12.86, 10.83], [0.0, 7.31, 11.14], [2.02, 10.38, 12.15], [0.0, 13.45, 13.12], [4.05, 7.82, 13.47], [0.0, 11.73, 14.7], [2.02, 12.84, 15.05], [2.02, 9.17, 16.01], [0.0, 12.24, 16.98], [2.02, 13.35, 17.33], [0.0, 10.52, 18.56], [2.02, 11.63, 18.91], [2.02, 7.96, 19.87], [4.01, 11.0, 20.87], [1.99, 12.17, 21.17], [3.95, 9.36, 22.54], [1.93, 10.49, 22.85], [1.96, 6.84, 23.63], [3.87, 10.07, 24.93], [1.85, 11.26, 24.98], [3.04, 11.85, 45.78], [3.04, 2.84, 46.58], [1.02, 2.19, 45.26], [1.02, 13.1, 45.08], [1.02, 12.28, 42.67], [1.02, 3.01, 42.8], [3.04, 2.24, 41.49], [3.04, 13.18, 41.49], [3.04, 12.36, 39.09], [3.04, 3.07, 39.1], [1.02, 2.24, 37.83], [1.02, 13.18, 37.82], [1.02, 12.36, 35.43], [1.02, 3.07, 35.44], [3.04, 2.24, 34.17], [3.04, 13.18, 34.16], [3.04, 12.36, 31.77], [3.04, 3.07, 31.78], [1.01, 2.31, 30.42], [1.01, 13.25, 30.62], [0.9, 12.27, 28.35], [0.6, 3.01, 27.97], [2.52, 1.96, 26.65], [2.92, 13.03, 27.06], [3.04, 5.1, 45.78], [3.04, 9.59, 46.58], [1.02, 8.93, 45.26], [1.02, 6.36, 45.08], [1.02, 5.54, 42.67], [1.02, 9.75, 42.8], [3.04, 8.99, 41.49], [3.04, 6.44, 41.49], [3.04, 5.61, 39.09], [3.04, 9.81, 39.1], [1.02, 8.99, 37.83], [1.02, 6.44, 37.82], [1.02, 5.61, 35.43], [1.02, 9.81, 35.44], [3.04, 8.99, 34.17], [3.04, 6.44, 34.16], [3.04, 5.61, 31.77], [3.04, 9.81, 31.78], [1.03, 9.05, 30.42], [1.02, 6.51, 30.62], [1.13, 5.52, 28.35], [1.43, 9.76, 27.97], [3.55, 8.7, 26.65], [3.15, 6.29, 27.06]], "largest_force_eV_per_A": 0.056}, "run_times": ["structure search with the learned potential PET-MAD and D3 (98 atoms): 149 s on 16 vCPUs (AMD EPYC).", "r²SCAN+rVV10 potentials and edges of a bulk crystal in our DFT code, 2 runs (4 to 5 atoms): 5 to 9 s each on 16 vCPUs (Intel Xeon).", "HSE06 band edges of a bulk crystal in our DFT code (5 atoms): 28 s on 16 vCPUs (AMD EPYC).", "HSE06 band edges of a bulk crystal in our DFT code (4 atoms): 23 s on 16 vCPUs (Intel Xeon).", "r²SCAN+rVV10 relaxation of a slab in our DFT code, 3 runs (48 to 98 atoms): 41 to 249 s each on 16 vCPUs (AMD EPYC, Intel Xeon).", "r²SCAN+rVV10 single point of a slab in our DFT code, 3 runs (48 to 98 atoms): 96 to 144 s each on 16 vCPUs (AMD EPYC, Intel Xeon)."]}